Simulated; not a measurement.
{"formula": "Y4Si3S12", "space_group": "R3c", "property": "Bader charges", "method": {"name": "r²SCAN, with Bader's analysis of the density", "program": "our DFT code", "known_error": "In our tests on over 100 crystals, our DFT code's and VASP's mean charges of an element differed by 0.01 e in the median, and by about 0.3 e at most, in perchlorates, where our DFT code's match a calculation with all the electrons."}, "notes": ["A Bader charge is not an oxidation state: in a salt it's usually smaller, and in an alloy it also counts how the atoms share the space.", "Our own script averages the atoms' charges, and gives any maximum of the density on a bond between two like atoms of a non-metal or metalloid to those atoms.", "The remaining notes are on the crystal's structure and ground state.", "The gap in r²SCAN is typically 20 to 30% too narrow, by our tests."], "values": {"mean_charges_e": {"Y": 2.08, "Si": 2.71, "S": -1.37}, "mean_basin_volumes_Å3": {"Y": 14.8, "Si": 5.5, "S": 27.1}}, "structure": {"cell": {"a": 18.958, "c": 7.722}, "sites": [["Y", "6a", 0, 0, 0], ["Y", "18b", 0.0073, 0.2351, 0.2192], ["Si", "18b", 0.1474, 0.4678, 0.333], ["S", "18b", 0.0655, 0.3978, 0.5332], ["S", "18b", 0.0864, 0.2036, 0.5132], ["S", "18b", 0.124, 0.0606, 0.2488], ["S", "18b", 0.1498, 0.3802, 0.1683]], "relaxed_in": "r²SCAN", "starting_structure": "a guess, made by putting other elements into another crystal's structure, and relaxing or resizing it with learned potentials"}, "ground_state": {"method": "r²SCAN", "program": "our DFT code", "energy_above_hull_meV_per_atom": 16, "magnetic_order": "none"}, "notes_on_the_results": {"notes": ["The remaining notes are on the crystal's structure and ground state.", "The crystal lies 16 meV per atom above another structure of this formula, one built by analogy with a form of Gd₄Si₃S₁₂, in space group P2_1/c."]}, "run_times": {"this_property": ["Our DFT code, r²SCAN single point with Bader charges (38 atoms, 54 k-points): 26 s on 16 vCPUs (AMD EPYC)."]}}